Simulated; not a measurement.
{"formula": "Ba4SiAt4", "space_group": "C2/m", "property": "orbital make-up of the electronic states", "method": {"name": "r²SCAN+rVV10, with Löwdin's projections of the states", "program": "our DFT code", "known_error": "In our tests on 61 crystals, our DFT code and VASP agreed within 0.05 eV on a centre and 1 point on a share nine times in ten, but another choice of orbitals often changes a share by 10 to 60% of itself, and typically moves a centre by 0.1 eV, or by 0.3 for an early metal's d and 0.7 for a metal's p."}, "notes": ["Our DFT code projects the states on free atoms' orbitals, made orthogonal by Löwdin's method, and our own script averages over energy, so counts and shares are approximate.", "A shell's centre is the mean energy of the middle 80% of its filled states, over all its element's atoms, and its marks are the means around their 10% and 90% points. Its count includes its share of the bonds, so a formally empty shell has one too.", "Energies are from the valence-band top, and states are counted down to −17 eV. A shell may have gaps between its marks, so its centre is a mean and needn't be a level. Weight in a distant band can pull a mark far out, and the centre too.", "The shares of the highest filled and the lowest empty state are means over any states that are degenerate with them. Those within 0.3 eV can differ, since a flatter band nearby can outweigh that state.", "The rest of the states lies in shells that aren't named, such as most elements' outer s, or in no orbital, as between the atoms. Most metals' empty p shells aren't projected on, so their neighbours' counts and shares take in part of that weight.", "The empty d shell of Ba is projected on for the shares, and not for the counts.", "The d shell of Ba is wide enough to take in part of the neighbours' states, so its weight in the filled states can be too high.", "These states are calculated without spin–orbit coupling, which would split At 6p and Ba 5p.", "The remaining notes are on the crystal's structure and ground state.", "Nearly all the compounds of At from which the hull is built are copies of like elements' compounds, so a missing competing phase is likelier than usual.", "Spin–orbit coupling, left out unless a result names it, is strong in At. In our r²SCAN tests it raised four astatides' formation energies by 0.2 eV per At atom, lowered KAtF₄'s by as much, and narrowed the astatides' gaps by up to 0.9 eV."], "caution": "The crystal's structure or ground state is in some doubt; see the notes after the results.", "structure": {"cell": {"a": 16.652, "b": 4.975, "c": 12.033, "beta": 119.36}, "sites": [["Ba", "4i", 0.1784, 0, 0.2786], ["Ba", "4i", 0.4144, 0, 0.0896], ["Si", "2a", 0, 0, 0], ["At", "4i", 0.1927, 0, 0.7899], ["At", "4i", 0.3984, 0, 0.5799]], "relaxed_in": "r²SCAN+rVV10", "starting_structure": "a guess, made by putting other elements into another crystal's structure, with its cell estimated from like compounds, by learned potentials and a fit to DFT's volumes"}, "values": {"filled_shells": {"Ba 5p": {"electrons_per_atom": 6.0, "centre_eV": -14.06, "lower_mark_eV": -14.4, "upper_mark_eV": -13.7}, "Si 3p": {"electrons_per_atom": 4.5, "centre_eV": -0.33, "lower_mark_eV": -1.2, "upper_mark_eV": -0.1}, "At 6p": {"electrons_per_atom": 5.7, "centre_eV": -3.72, "lower_mark_eV": -4.3, "upper_mark_eV": -3.2}}, "shares_within_0.3_eV_of_the_valence_band_top_percent": {"Si 3p": 56, "Ba 5d": 35, "At 6p": 2, "the rest": 7}, "shares_within_0.3_eV_of_the_conduction_band_bottom_percent": {"Ba 5d": 93, "At 6p": 2, "Si 3p": 1, "the rest": 4}, "shares_of_the_highest_filled_state_percent": {"Si 3p": 63, "Ba 5d": 31, "At 6p": 1, "the rest": 5}, "shares_of_the_lowest_empty_state_percent": {"Ba 5d": 94, "At 6p": 1, "the rest": 4}}, "ground_state": {"method": "r²SCAN+rVV10", "program": "our DFT code", "energy_above_hull_meV_per_atom": 9, "magnetic_order": "none"}, "notes_on_the_results": {"notes": ["The highest energy at which Ba 5p holds most of the states is −13.69 eV, and the next band begins 7.85 eV above that.", "The remaining notes are on the crystal's structure and ground state.", "At its size, the gap in r²SCAN+rVV10 is typically 20 to 40% too narrow, by our tests, and can be under half the real one."]}, "run_times": {"this_property": ["Our DFT code, r²SCAN+rVV10 single point with density of states, 2 runs (9 atoms, 7×7×7 k-mesh, 12×12×12 k-mesh for the density of states): 2.9 to 4.1 min each on 16 vCPUs (Intel Xeon).", "Of these, the runs added for the analysis of the shells (methods run: r²SCAN+rVV10) used 47 vCPU-minutes.", "Of these, the runs added for the analysis of the band edges (methods run: r²SCAN+rVV10) used 65 vCPU-minutes.", "A calculation may also rest on runs that weren't added for it."]}}